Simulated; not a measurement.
{"material": "Fd-3m YRh₂(100) on Pbca HfO₂(010)", "family": "metals on semiconductors and insulators", "design": {"substrate": "HfO2 Pbca", "film": "YRh2", "fit": 1}, "method": "One abrupt interface between two stoichiometric slabs in vacuum, at 0 K, with the film strained to the substrate. Indices are on the axes of each space group's standard setting. Each crystal was relaxed beforehand in r²SCAN+rVV10 in VASP. The learned potential PET-MAD ranked its faces and endings, and with D3 chose the arrangement, and but for magnetic metals and some other magnets set the film's thinning and inner displacements and each slab's far face, which DFT holds as they are. r²SCAN+rVV10 in our DFT code (PAW, 480 eV, dipole correction) relaxed up to 6 Å on each side of the interface, and the same atoms of each slab alone, for up to three pairs of endings. The values are those of the pair with the highest work of separation less the cost of its two cuts, which is the potential's less what the bare slabs gain in DFT. Band edges are those of the unstrained bulk crystals in HSE06, plus any spin–orbit shift from r²SCAN in VASP, lined up by the atoms' potentials in each slab's middle, and followed to the interface along any field there.", "check_against_measurements": {"summary": "The barriers were compared with published measurements on 249 pairs, whatever face was measured and with a pair's two barriers related by its measured gap, and were 0.45 eV off for electrons and 0.53 for holes (root mean square), with the largest misses on wide gaps. Their differences between two substrates under one metal beat predicting none, though for electrons only narrowly without the gaps of over 5 eV, but those between two metals on one substrate didn't: they were 0.44 eV off against 0.38, though 70% of those measured at 0.2 eV or more had the right sign. The works were compared with those of 62 pairs, mostly from liquid drops on ceramics or glass and then raised by 28% (the median by which the solid metals' calculated surface energies exceed their liquids' measured surface tensions), and were 0.76 J/m² too high on average, most of all on nitrides, SiC and diamond, and their differences were worse than predicting none (1.04 against 0.54 J/m²). The dipole is unchecked. Where two metals' barriers were calculated to differ by 0.65 eV or more, the measured difference was typically a third of that, so a ranking of metals is the calculation's, and may not hold in real contacts. The 25 electron barriers that were calculated at 0.6 eV or less, with 1.5 eV or more for holes, were 0.5 eV too low on average. About a fifth of the library was added after this comparison: most of its magnets, ordered alloys and semimetals, every crystal of over 24 atoms, and those with Pr, Nd or a noble gas. Eleven electron barriers with those metals, seven of them Cr's, were then 0.77 eV off, or 0.43 without Cr on BN, which was 2.2 eV too low. Three more were stopped unfinished.", "properties": {"electron barrier": {"bar": "missed, with an error in a change of substrate of 0.63 eV, against a bar of 0.40 and 1.31 for predicting no change", "least_change_taken_as_resolved": "0.65 eV"}, "hole barrier": {"bar": "missed, with an error in a change of substrate of 0.80 eV, against a bar of 0.40 and 1.71 for predicting no change", "least_change_taken_as_resolved": "0.8 eV"}}, "failed": {"a barrier's change between two metals on one substrate": "an error of 0.44 eV, against a bar of 0.40 and 0.38 for predicting no change", "work of separation": "an error in a change of 1.04 J/m², against a bar of 0.45 and 0.54 for predicting no change"}}, "known_limit": "Against measurements of liquid metals on crystals with a gap, this method's works of separation did worse than predicting no change. They are those of ideal, clean faces, and can be many times the measured ones, above all on diamond, SiC and nitrides.", "warnings": ["Nothing tests how far the two crystals would react in time, or whether this interface could be grown. Other faces, endings or oxygen contents can give very different values."], "substrate": {"formula": "HfO2", "space_group": "Pbca", "lattice_lengths_A": [5.037, 9.968, 5.214], "face": "(010)", "cells_in_the_ending": 1, "outer_planes_before_relaxing": "O₂, Hf₂ at 0.9 Å, O₂ at 1.8 Å, O₂ at 2.3 Å", "on_the_relaxed_bare_face": "each element's outermost atom lies at a depth of 0.0 Å for O and 1.0 Å for Hf", "hse06_gap_eV": 6.01, "r2scan_rvv10_gap_without_spin_orbit_coupling_eV": 4.88, "spin_orbit_coupling_included": true, "bare_ionisation_energy_eV": 8.65, "bare_electron_affinity_eV": 2.64}, "film": {"formula": "YRh2", "space_group": "Fd-3m", "lattice_lengths_A": [7.482, 7.482, 7.482], "face": "(100)", "cells_in_the_ending": 1, "outer_planes_before_relaxing": "Rh₂, Y at 0.9 Å, Rh₂ at 1.9 Å, Y at 2.8 Å", "on_the_relaxed_bare_face": "each element's outermost atom lies at a depth of 0.0 Å for Rh and 0.6 Å for Y", "note": "The lattice lengths are the unstrained crystal's, and the bare levels the strained film's.", "bare_work_function_eV": 4.36}, "fit": "1 cell of YRh₂(100) on 1 of HfO₂(010), with [01-1] along [100], in 26.3 Å² and 69 atoms; the film is strained by −1.5% and −4.8% in the plane and +4.0% along its normal", "values": {"electron_barrier_eV": 2.1, "hole_barrier_eV": 3.91, "work_of_separation_J_per_m2": 2.61, "shortest_distance_across_A": 2.19, "interface_dipole_eV": -0.38}, "standard_errors": {}, "definitions": {"electron_barrier_eV": "The substrate's conduction edge less the Fermi level.", "hole_barrier_eV": "The Fermi level less the substrate's valence edge.", "work_of_separation_J_per_m2": "The energy to part the interface into two relaxed slabs, with the film still strained.", "shortest_distance_across_A": "The shortest distance between an atom of the substrate and one of the film.", "interface_dipole_eV": "How far joining raises the film's levels against the substrate's, from where a common vacuum level puts them."}, "search": ["the learned potential PET-MAD, with D3's dispersion, relaxed 30 placings of 3 pairs of endings, and has a work of separation of 2.46 J/m² for this one", "HfO₂ ends, before relaxing and in one cell of its face, in O₂, Hf₂ at 0.9 Å, O₂ at 1.8 Å, O₂ at 2.3 Å", "YRh₂ ends, before relaxing and in one cell of its face, in Rh₂, Y at 0.9 Å, Rh₂ at 1.9 Å, Y at 2.8 Å"], "other_endings": ["in the same DFT with YRh₂ ending in Rh, Y at 0.9 Å, Rh₂ at 1.9 Å, Y at 2.8 Å (the cut goes through a plane of Rh₂, and leaves it partly filled, with Rh), which ranks 0.52 J/m² behind: electron barrier 1.30 eV, hole barrier 4.70 eV, dipole −0.28 eV and work of separation 2.28 J/m², with a bare work function of 3.66 eV for YRh₂ and Y–O nearest across (its joined cell's furthest atom, of Y, moved 0.40 Å)", "in the same DFT with YRh₂ ending in Y, Rh₂ at 0.9 Å, Y at 1.9 Å, Rh₂ at 2.8 Å, which ranks 0.65 J/m² behind: electron barrier 1.03 eV, hole barrier 4.98 eV, dipole −0.58 eV and work of separation 1.96 J/m², with a bare work function of 3.09 eV for YRh₂ and Y–O nearest across (its joined cell's furthest atom, of O, moved 0.55 Å)"], "bonding": "shortest distance across 2.19 Å (Rh–O, the film's atom first); contacts within 1.17 times their covalent radii and 0.7 Å of both atoms' shortest: Rh–O 3.8 per nm² at 2.19 Å, Y–O 7.6 per nm² at 2.24–2.29 Å, Rh–Hf 11.4 per nm² at 2.88–3.41 Å", "structure": {"cell_A": [[5.037, 0.0, 0.0], [0.0, 5.214, 0.0], [0.0, 0.0, 46.08]], "symbols": "O O Hf Hf O O O O Hf Hf O O O O Hf Hf O O O O Hf Hf O O O O Hf Hf O O O O Hf Hf O O O O Hf Hf O O O O Hf Hf O O Y Rh Rh Y Rh Rh Y Rh Rh Y Rh Rh Y Rh Rh Y Rh Rh Y Rh Rh", "substrate_atoms": 48, "positions_from_the_learned_potential_A": [[4.57, 4.41, 6.54], [2.06, 3.42, 6.54], [3.69, 2.94, 7.55], [1.17, 4.88, 7.54], [2.49, 1.2, 8.35], [5.0, 1.41, 8.35], [2.56, 3.92, 8.97], [0.04, 3.9, 8.97], [1.27, 2.38, 9.8], [3.79, 0.23, 9.8], [0.63, 0.66, 10.74], [3.15, 1.95, 10.75], [3.17, 4.57, 11.56], [0.65, 3.25, 11.56], [3.81, 2.79, 12.5], [1.29, 5.03, 12.5], [5.02, 1.24, 13.41], [2.51, 1.36, 13.41], [0.01, 3.97, 13.88], [2.53, 3.85, 13.88], [1.23, 2.42, 14.8], [3.75, 0.18, 14.8], [1.86, 0.64, 15.73], [4.37, 1.96, 15.73], [4.37, 4.57, 16.55], [1.86, 3.25, 16.55], [3.75, 2.79, 17.48], [1.23, 5.03, 17.48], [2.53, 1.24, 18.4], [0.01, 1.36, 18.4], [2.51, 3.97, 18.87], [5.02, 3.85, 18.87], [1.29, 2.42, 19.78], [3.81, 0.18, 19.78], [0.63, 0.66, 20.76], [3.15, 1.95, 20.75], [3.15, 4.55, 21.54], [0.65, 3.26, 21.55], [3.82, 2.81, 22.47], [1.29, 5.03, 22.47], [0.03, 1.28, 23.43], [2.57, 1.32, 23.41], [5.04, 3.99, 23.89], [2.53, 3.85, 23.9], [1.25, 2.4, 24.72], [3.74, 0.2, 24.88], [2.01, 0.83, 25.81], [4.61, 1.82, 25.86], [3.25, 3.64, 39.54], [1.95, 1.03, 38.7], [4.56, 1.04, 38.7], [0.74, 3.65, 37.56], [3.25, 2.33, 36.82], [3.26, 4.96, 36.83], [0.74, 1.04, 35.77], [4.51, 3.65, 34.84], [2.0, 3.65, 34.84], [3.26, 1.04, 33.84], [0.74, 4.95, 32.88], [0.73, 2.34, 32.88], [3.25, 3.66, 31.89], [1.99, 1.03, 30.94], [4.53, 1.05, 30.94], [0.71, 3.66, 29.9], [3.18, 2.37, 29.07], [3.4, 5.0, 28.96], [0.76, 1.05, 27.68], [4.36, 3.59, 27.02], [1.85, 3.72, 27.29]], "relaxed_positions_A": [[4.57, 4.41, 6.54], [2.06, 3.42, 6.54], [3.69, 2.94, 7.55], [1.17, 4.88, 7.54], [2.49, 1.2, 8.35], [5.0, 1.41, 8.35], [2.56, 3.92, 8.97], [0.04, 3.9, 8.97], [1.27, 2.38, 9.8], [3.79, 0.23, 9.8], [0.63, 0.66, 10.74], [3.15, 1.95, 10.75], [3.17, 4.57, 11.56], [0.65, 3.25, 11.56], [3.81, 2.79, 12.5], [1.29, 5.03, 12.5], [5.02, 1.24, 13.41], [2.51, 1.36, 13.41], [0.01, 3.97, 13.88], [2.53, 3.85, 13.88], [1.23, 2.42, 14.8], [3.75, 0.18, 14.8], [1.86, 0.64, 15.73], [4.37, 1.96, 15.73], [4.37, 4.57, 16.55], [1.86, 3.25, 16.55], [3.75, 2.79, 17.48], [1.23, 5.03, 17.48], [2.53, 1.24, 18.4], [0.01, 1.36, 18.4], [2.51, 3.97, 18.87], [5.02, 3.85, 18.87], [1.29, 2.42, 19.78], [3.81, 0.18, 19.78], [0.66, 0.65, 20.73], [3.18, 1.96, 20.71], [3.17, 4.56, 21.52], [0.67, 3.25, 21.54], [3.81, 2.8, 22.47], [1.29, 5.03, 22.48], [0.01, 1.26, 23.4], [2.56, 1.34, 23.37], [5.03, 3.98, 23.86], [2.53, 3.85, 23.87], [1.24, 2.41, 24.7], [3.73, 0.18, 24.89], [1.99, 0.8, 25.75], [4.6, 1.8, 25.83], [3.25, 3.67, 39.5], [1.96, 1.06, 38.65], [4.56, 1.07, 38.65], [0.74, 3.67, 37.51], [3.26, 2.36, 36.78], [3.26, 4.98, 36.78], [0.74, 1.06, 35.72], [4.51, 3.67, 34.79], [2.0, 3.67, 34.79], [3.26, 1.06, 33.79], [0.74, 4.97, 32.83], [0.73, 2.37, 32.83], [3.26, 3.69, 31.82], [2.0, 1.07, 30.91], [4.55, 1.08, 30.88], [0.72, 3.68, 29.83], [3.19, 2.39, 29.03], [3.36, 5.04, 28.95], [0.77, 1.04, 27.62], [4.39, 3.61, 27.05], [1.89, 3.72, 27.22]], "largest_force_eV_per_A": 0.023}, "run_times": ["structure search with the learned potential PET-MAD and D3 (69 atoms): 114 s on 16 vCPUs (Intel Xeon).", "r²SCAN+rVV10 potentials and edges of a bulk crystal in our DFT code (24 atoms): 12 s on 16 vCPUs (Intel Xeon).", "HSE06 band edges of a bulk crystal in our DFT code (24 atoms): 25 s on 60 vCPUs (AMD EPYC).", "r²SCAN+rVV10 relaxation of a slab in our DFT code, 8 runs (21 to 69 atoms): 51 to 1,349 s each on 16 vCPUs (AMD EPYC, Intel Xeon).", "r²SCAN+rVV10 single point of a slab in our DFT code, 7 runs (21 to 69 atoms): 15 to 178 s each on 16 vCPUs (AMD EPYC, Intel Xeon)."]}